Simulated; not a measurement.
{"formula": "Sr6Sc2Al4O15", "space_group": "C2", "property": "Raman spectrum", "method": {"name": "harmonic modes at Γ, from force constants, Born charges and Raman tensors by perturbation theory in r²SCAN, with Placzek's formula for a powder's areas at 532 nm and 300 K, off resonance", "program": "The DFT code, with our own scripts for the modes, their symmetries and their areas", "known_error": "In our tests on 40 insulators, half of 110 measured Raman lines were met within 1.4%, and nine in ten within 7%; the line of largest area was the one that is measured strongest in 8 of 10 crystals (whose spectra we took from memory), and no efficiency was set against a measured one."}, "notes": ["Strongest means of largest area. Widths aren't calculated, and a narrow line may stand taller.", "Only a few kinds of bond are examined in naming a mode's motion, so it may also stretch others.", "Stability away from Γ wasn't calculated.", "The remaining notes are on the crystal's structure and ground state.", "The gap in r²SCAN is typically 20 to 30% too narrow, by our tests."], "caution": "Some of these results are doubtful; see the notes after them.", "structure": {"cell": {"a": 17.215, "b": 5.626, "c": 7.559, "beta": 91.33}, "sites": [["Sr", "2a", 0, 0, 0], ["Sr", "2b", 0, 0.9401, 0.5], ["Sr", "4c", 0.1621, 0.5464, 0.9722], ["Sr", "4c", 0.1736, 0.5268, 0.4983], ["Sc", "4c", 0.1583, 0.0263, 0.2489], ["Al", "4c", 0.0153, 0.5007, 0.2283], ["Al", "4c", 0.1923, 0.0352, 0.7552], ["O", "2a", 0, 0.4846, 0], ["O", "4c", 0.0549, 0.2225, 0.2779], ["O", "4c", 0.0707, 0.6064, 0.6894], ["O", "4c", 0.0874, 0.7222, 0.2537], ["O", "4c", 0.1401, 0.03, 0.9535], ["O", "4c", 0.1616, 0.0296, 0.5303], ["O", "4c", 0.2383, 0.3012, 0.2278], ["O", "4c", 0.2472, 0.3006, 0.7664]], "relaxed_in": "r²SCAN", "starting_structure": "a guess, made by putting other elements into another crystal's structure, and relaxing or resizing it with learned potentials"}, "values": {"lines_allowed_by_symmetry": 78, "strongest_line_cm-1": 685, "strongest_line_percent_of_area": 8, "strongest_line_efficiency_1e-9_per_cm_per_sr": 8.6, "total_efficiency_1e-9_per_cm_per_sr": 110, "lines": [{"frequency_cm-1": 74, "symmetry": "B", "area_percent_of_strongest": 26, "kinetic_energy_and_motion": "Sr 89%"}, {"frequency_cm-1": 74, "symmetry": "A", "area_percent_of_strongest": 33, "kinetic_energy_and_motion": "Sr 90%"}, {"frequency_cm-1": 85, "symmetry": "B", "area_percent_of_strongest": 28, "kinetic_energy_and_motion": "Sr 78%, O 20%"}, {"frequency_cm-1": 91, "symmetry": "A", "area_percent_of_strongest": 27, "kinetic_energy_and_motion": "Sr 84%"}, {"frequency_cm-1": 93, "symmetry": "B", "area_percent_of_strongest": 5, "kinetic_energy_and_motion": "Sr 76%, O 20%"}, {"frequency_cm-1": 99, "symmetry": "B", "area_percent_of_strongest": 3, "kinetic_energy_and_motion": "Sr 66%, O 31%"}, {"frequency_cm-1": 103, "symmetry": "A", "area_percent_of_strongest": 24, "kinetic_energy_and_motion": "Sr 82%"}, {"frequency_cm-1": 107, "symmetry": "B", "area_percent_of_strongest": 7, "kinetic_energy_and_motion": "Sr 69%, O 25%"}, {"frequency_cm-1": 110, "symmetry": "A", "area_percent_of_strongest": 24, "kinetic_energy_and_motion": "Sr 90%"}, {"frequency_cm-1": 112, "symmetry": "A", "area_percent_of_strongest": 16, "kinetic_energy_and_motion": "Sr 73%, O 23%"}, {"frequency_cm-1": 119, "symmetry": "B", "area_percent_of_strongest": 15, "kinetic_energy_and_motion": "Sr 69%, O 29%"}, {"frequency_cm-1": 131, "symmetry": "A", "area_percent_of_strongest": 17, "kinetic_energy_and_motion": "Sr 61%, O 34%"}, {"frequency_cm-1": 143, "symmetry": "B", "area_percent_of_strongest": 13, "kinetic_energy_and_motion": "Sr 50%, O 46%"}, {"frequency_cm-1": 143, "symmetry": "A", "area_percent_of_strongest": 12, "kinetic_energy_and_motion": "Sr 53%, O 38%"}, {"frequency_cm-1": 149, "symmetry": "A", "area_percent_of_strongest": 4, "kinetic_energy_and_motion": "Sr 54%, O 36%"}, {"frequency_cm-1": 149, "symmetry": "B", "area_percent_of_strongest": 4, "kinetic_energy_and_motion": "Sr 64%, O 24%"}, {"frequency_cm-1": 158, "symmetry": "A", "area_percent_of_strongest": 10, "kinetic_energy_and_motion": "O 52%, Sr 45%"}, {"frequency_cm-1": 159, "symmetry": "B", "area_percent_of_strongest": 1, "kinetic_energy_and_motion": "Sr 58%, O 36%"}, {"frequency_cm-1": 172, "symmetry": "A", "area_percent_of_strongest": 26, "kinetic_energy_and_motion": "O 63%, Sr 23%"}, {"frequency_cm-1": 173, "symmetry": "B", "area_percent_of_strongest": 7, "kinetic_energy_and_motion": "O 51%, Sr 29%"}, {"frequency_cm-1": 175, "symmetry": "B", "area_percent_of_strongest": 4, "kinetic_energy_and_motion": "Sr 52%, O 38%"}, {"frequency_cm-1": 181, "symmetry": "B", "area_percent_of_strongest": 7, "kinetic_energy_and_motion": "O 62%, Sr 33%"}, {"frequency_cm-1": 186, "symmetry": "A", "area_percent_of_strongest": 17, "kinetic_energy_and_motion": "O 60%, Sr 35%"}, {"frequency_cm-1": 187, "symmetry": "B", "area_percent_of_strongest": 5, "kinetic_energy_and_motion": "O 48%, Sr 28%"}, {"frequency_cm-1": 190, "symmetry": "A", "area_percent_of_strongest": 27, "kinetic_energy_and_motion": "O 66%"}, {"frequency_cm-1": 203, "symmetry": "A", "area_percent_of_strongest": 27, "kinetic_energy_and_motion": "O 72%"}, {"frequency_cm-1": 207, "symmetry": "B", "area_percent_of_strongest": 12, "kinetic_energy_and_motion": "O 59%, Sr 31%"}, {"frequency_cm-1": 208, "symmetry": "B", "area_percent_of_strongest": 17, "kinetic_energy_and_motion": "O 75%"}, {"frequency_cm-1": 219, "symmetry": "A", "area_percent_of_strongest": 28, "kinetic_energy_and_motion": "O 73%"}, {"frequency_cm-1": 227, "symmetry": "B", "area_percent_of_strongest": 19, "kinetic_energy_and_motion": "O 42%, Sr 36%, Al 20%"}, {"frequency_cm-1": 229, "symmetry": "A", "area_percent_of_strongest": 19, "kinetic_energy_and_motion": "Sc 42%, O 39%, Al 16%"}, {"frequency_cm-1": 234, "symmetry": "B", "area_percent_of_strongest": 29, "kinetic_energy_and_motion": "O 71%, Sr 16%"}, {"frequency_cm-1": 243, "symmetry": "A", "area_percent_of_strongest": 2, "kinetic_energy_and_motion": "O 85%; turns AlO₄ groups"}, {"frequency_cm-1": 248, "symmetry": "B", "area_percent_of_strongest": 3, "kinetic_energy_and_motion": "O 75%, Al 19%"}, {"frequency_cm-1": 260, "symmetry": "A", "area_percent_of_strongest": 51, "kinetic_energy_and_motion": "O 73%, Sc 18%"}, {"frequency_cm-1": 267, "symmetry": "B", "area_percent_of_strongest": 1, "kinetic_energy_and_motion": "O 46%, Sc 44%; stretches Sc–O"}, {"frequency_cm-1": 286, "symmetry": "A", "area_percent_of_strongest": 22, "kinetic_energy_and_motion": "O 67%, Al 20%; shifts AlO₄ groups"}, {"frequency_cm-1": 297, "symmetry": "B", "area_percent_of_strongest": "<1", "kinetic_energy_and_motion": "O 51%, Sc 39%"}, {"frequency_cm-1": 300, "symmetry": "B", "area_percent_of_strongest": 3, "kinetic_energy_and_motion": "O 71%, Sc 17%"}, {"frequency_cm-1": 304, "symmetry": "A", "area_percent_of_strongest": 35, "kinetic_energy_and_motion": "O 77%"}, {"frequency_cm-1": 308, "symmetry": "A", "area_percent_of_strongest": 15, "kinetic_energy_and_motion": "O 91%; bends AlO₄ groups"}, {"frequency_cm-1": 322, "symmetry": "B", "area_percent_of_strongest": 3, "kinetic_energy_and_motion": "O 84%; bends Al₂O₇ groups"}, {"frequency_cm-1": 328, "symmetry": "A", "area_percent_of_strongest": 4, "kinetic_energy_and_motion": "Sc 58%, O 37%"}, {"frequency_cm-1": 328, "symmetry": "B", "area_percent_of_strongest": 10, "kinetic_energy_and_motion": "O 70%, Sc 17%"}, {"frequency_cm-1": 337, "symmetry": "A", "area_percent_of_strongest": 61, "kinetic_energy_and_motion": "O 83%"}, {"frequency_cm-1": 363, "symmetry": "A", "area_percent_of_strongest": 7, "kinetic_energy_and_motion": "O 95%; bends Al₂O₇ groups"}, {"frequency_cm-1": 365, "symmetry": "B", "area_percent_of_strongest": 13, "kinetic_energy_and_motion": "O 79%, Sc 15%"}, {"frequency_cm-1": 365, "symmetry": "A", "area_percent_of_strongest": 31, "kinetic_energy_and_motion": "O 73%, Al 21%; bends Al₂O₇ groups"}, {"frequency_cm-1": 373, "symmetry": "B", "area_percent_of_strongest": 22, "kinetic_energy_and_motion": "O 97%; bends AlO₄ groups"}, {"frequency_cm-1": 380, "symmetry": "B", "area_percent_of_strongest": 6, "kinetic_energy_and_motion": "O 54%, Sc 25%, Al 18%"}, {"frequency_cm-1": 388, "symmetry": "A", "area_percent_of_strongest": 23, "kinetic_energy_and_motion": "O 60%, Sc 25%"}, {"frequency_cm-1": 405, "symmetry": "B", "area_percent_of_strongest": 5, "kinetic_energy_and_motion": "O 57%, Al 29%; bends Al₂O₇ groups"}, {"frequency_cm-1": 418, "symmetry": "A", "area_percent_of_strongest": 15, "kinetic_energy_and_motion": "O 53%, Al 39%; bends Al₂O₇ groups"}, {"frequency_cm-1": 433, "symmetry": "B", "area_percent_of_strongest": 3, "kinetic_energy_and_motion": "O 57%, Al 39%"}, {"frequency_cm-1": 442, "symmetry": "B", "area_percent_of_strongest": 4, "kinetic_energy_and_motion": "O 57%, Al 39%; bends Al₂O₇ groups"}, {"frequency_cm-1": 447, "symmetry": "B", "area_percent_of_strongest": 1, "kinetic_energy_and_motion": "O 49%, Al 42%; bends AlO₄ groups"}, {"frequency_cm-1": 455, "symmetry": "A", "area_percent_of_strongest": 6, "kinetic_energy_and_motion": "O 47%, Al 46%; bends AlO₄ groups"}, {"frequency_cm-1": 465, "symmetry": "A", "area_percent_of_strongest": 18, "kinetic_energy_and_motion": "O 60%, Al 30%; bends Al₂O₇ groups"}, {"frequency_cm-1": 470, "symmetry": "B", "area_percent_of_strongest": 7, "kinetic_energy_and_motion": "O 46%, Al 34%, Sc 16%; bends AlO₄ groups"}, {"frequency_cm-1": 481, "symmetry": "A", "area_percent_of_strongest": 19, "kinetic_energy_and_motion": "O 71%, Al 21%"}, {"frequency_cm-1": 488, "symmetry": "B", "area_percent_of_strongest": 12, "kinetic_energy_and_motion": "O 77%, Al 19%"}, {"frequency_cm-1": 503, "symmetry": "A", "area_percent_of_strongest": 10, "kinetic_energy_and_motion": "O 72%, Al 20%; bends AlO₄ groups"}, {"frequency_cm-1": 571, "symmetry": "A", "area_percent_of_strongest": 28, "kinetic_energy_and_motion": "Al 65%, O 32%; stretches Al–O symmetrically"}, {"frequency_cm-1": 685, "symmetry": "A", "area_percent_of_strongest": 100, "kinetic_energy_and_motion": "O 69%, Al 30%; stretches Al–O antisymmetrically"}, {"frequency_cm-1": 698, "symmetry": "B", "area_percent_of_strongest": 76, "kinetic_energy_and_motion": "O 74%, Al 25%; stretches Al–O antisymmetrically"}, {"frequency_cm-1": 699, "symmetry": "B", "area_percent_of_strongest": 13, "kinetic_energy_and_motion": "O 75%, Al 24%; stretches Al–O antisymmetrically"}, {"frequency_cm-1": 701, "symmetry": "A", "area_percent_of_strongest": 8, "kinetic_energy_and_motion": "O 71%, Al 29%; stretches Al–O antisymmetrically"}, {"frequency_cm-1": 733, "symmetry": "A", "area_percent_of_strongest": 18, "kinetic_energy_and_motion": "O 68%, Al 31%; stretches Al–O antisymmetrically"}, {"frequency_cm-1": 736, "symmetry": "B", "area_percent_of_strongest": 39, "kinetic_energy_and_motion": "O 77%, Al 22%; stretches Al–O"}, {"frequency_cm-1": 739, "symmetry": "B", "area_percent_of_strongest": 25, "kinetic_energy_and_motion": "O 66%, Al 33%; stretches Al–O antisymmetrically"}, {"frequency_cm-1": 751, "symmetry": "A", "area_percent_of_strongest": 22, "kinetic_energy_and_motion": "O 60%, Al 39%; stretches Al–O antisymmetrically"}, {"frequency_cm-1": 757, "symmetry": "B", "area_percent_of_strongest": 7, "kinetic_energy_and_motion": "O 74%, Al 25%; stretches Al–O"}, {"frequency_cm-1": 763, "symmetry": "A", "area_percent_of_strongest": 4, "kinetic_energy_and_motion": "O 85%; stretches Al–O"}, {"frequency_cm-1": 790, "symmetry": "B", "area_percent_of_strongest": 5, "kinetic_energy_and_motion": "O 79%, Al 21%; stretches Al–O"}, {"frequency_cm-1": 801, "symmetry": "A", "area_percent_of_strongest": 42, "kinetic_energy_and_motion": "O 83%, Al 17%; stretches Al–O"}, {"frequency_cm-1": 839, "symmetry": "A", "area_percent_of_strongest": 10, "kinetic_energy_and_motion": "O 63%, Al 36%; stretches Al–O antisymmetrically"}, {"frequency_cm-1": 859, "symmetry": "B", "area_percent_of_strongest": 3, "kinetic_energy_and_motion": "O 64%, Al 36%; stretches Al–O antisymmetrically"}, {"frequency_cm-1": 944, "symmetry": "B", "area_percent_of_strongest": "<1", "kinetic_energy_and_motion": "O 85%; stretches Al–O antisymmetrically"}], "optical_modes_by_where_symmetry_allows_them": {"Raman and infrared": "38A + 40B"}, "mean_electronic_permittivity": 3.38}, "ground_state": {"method": "r²SCAN", "program": "dft", "energy_above_hull_meV_per_atom": 0, "magnetic_order": "none"}, "notes_on_the_results": {"notes": ["The line at 698 cm⁻¹ is 76% as strong as the strongest, so the calculation's error could make them change places.", "In the vibration at 685 cm⁻¹, with the largest move of an atom taken as 0.1 Å, the first-order changes of length include −0.14 to +0.14 Å for Al–O (1.73 to 1.78 Å long, and changing most at 1.78), −0.07 to +0.09 Å for Sc–O (2.07 to 2.25 Å long, and changing most at 2.13) and −0.01 to +0.06 Å for Sr–O (2.35 to 2.83 Å long, and changing most at 2.45).", "For the three strongest lines, the sites with at least 15% of the kinetic energy are: O6 (30%), Al2 (30%), O7 (19%) and O5 (18%) in the A line at 685 cm⁻¹; O7 (26%), Al2 (24%) and O8 (17%) in the B line at 698 cm⁻¹; O2 (26%) and O4 (17%) in the A line at 337 cm⁻¹. An element's sites are numbered in the structure's order.", "Polar modes are given at their transverse frequencies, with only the Raman area that is scattered within about 15 cm⁻¹ of those. Their longitudinal and oblique waves scatter at other frequencies, up to 962 cm⁻¹, and are left out of the lines, the total and the shares."]}, "run_times": {"this_property": ["r²SCAN DFPT Γ-point phonons, permittivity and Born charges with their ground state (27 atoms, 24 k-points, further k-points of its own for the field's response): 82 s on 16 vCPUs (Intel Xeon).", "r²SCAN DFPT Raman tensors and χ⁽²⁾ with their ground state (27 atoms, 18 k-points, 48-point k-mesh for the density and further k-points of its own for the field's response): 95 s on 16 vCPUs (Intel Xeon).", "Together these used 47 vCPU-minutes."]}}